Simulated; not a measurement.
{"film": "amorphous In–Zn oxide (In:Zn = 1:3)", "defect": "one H in an oxygen vacancy", "series": "Single H atoms in oxygen vacancies in amorphous In–Zn oxide (In:Zn = 1:3), from site to site", "method": "Plane-wave PAW DFT in our DFT code, at the one k-point (¼, ¼, ¼) and at the film's own fixed lattice. r²SCAN found the structures, with the middle of a smooth cutoff at 330 eV in the searches and then at 540 eV. HSE06, DD-PBE0 and HISS are single points at those structures, at 510 eV. DD-PBE0 has 1/ε∞ = 0.252 of exact exchange, by the film's calculated ε∞, and HISS is a double range-separated hybrid. An even number of electrons was relaxed without spin, and then tested for a lower magnetic state in r²SCAN, but in the hybrids only at saddles with a narrow gap. \"HSE06, relaxed\" is no single point, but has each structure converged again in HSE06. At each charge DFT relaxed starting structures about the site, and for a full shell that stayed there a learned potential proposed more. The lowest form at the site was taken, which needn't be the lowest in the cell. Where hops were searched, it then settled, step by step, into any lower minimum that it reaches with its electrons kept, either over less than 0.2 eV or, if that minimum is no hop away, by a way no higher than its lowest hop. Values are for the settled form unless they say otherwise. Only forms with the H on metal were searched, and a hydroxyl beside trapped electrons may lie lower. Further electrons count as the defect's if a metal within 4.2 Å of the H has a good share of them, so their trap may be a new bond beside it. Some starts at −1 moved metals or an O by 1 to 3 Å to make room for one, and how fast such a form arises is unknown. The learned potential followed up only the first round of those starts, and only where that gave a new or lower form. A hop moves an O or H by over 1.5 Å to another site, or changes what an H is bonded to. It keeps any trapped electrons at every minimum and saddle on its way, and in r²SCAN has a barrier back of at least 0.15 eV. Its barrier is r²SCAN's highest saddle over the start, with no zero-point energy or correction for images. Where it has several, those within 0.1 eV of that one were tested too, and some lower ones, as where its prefactor is large. Its rate adds the waiting time over any of them that lengthens the wait by a quarter or more in some method. An untested one may still be the slowest. A rate is along that one way, and counts no time in any minimum but the start. A hop's end may fall further. A single hop may be undone, so these aren't the activation energies of diffusion. Climbing-image nudged elastic bands (NEBs) ran towards the likeliest neighbouring minima. A saddle was sought at each hump, and any that converged was relaxed down both sides, until saddles, or NEBs with no hump, joined the two ends, or a few rounds had run. The lowest hops found are given, with each sort of end in turn. Rates are from harmonic transition-state theory with quantum modes and no thermal expansion, times Skodje and Truhlar's tunnelling factor for a parabolic barrier. A prefactor is one saddle's rate divided by exp(−barrier/kT), so it includes the zero-point energy, which the barrier leaves out. Every method's rate has r²SCAN's prefactor, in which any other mode within 15 cm⁻¹ of zero counts as 15. The modes are the whole cell's, at the lower cutoff. Structures and charges are r²SCAN's. In, Ga and Zn count as bonded to O within 2.65, 2.35 and 2.5 Å, and to H within 2.45, 2.2 and 2.25. A bond to O is broken or made if it passes that by 0.15 Å on both sides. Coordinates are in Å from the O, the vacant site, the H or the middle of two H.", "film's_making": "The film is modelled by 7 cubic, periodic and stoichiometric cells of 153 atoms, with no surface and no hydrogen of their own. A learned potential cooled each from a melt, at 30 K/ps from 1,900 to 700 K, at no pressure. Most compositions were cooled more slowly, but those like this one then tend to crystallise. 3 more of this film's cells were dropped for beginning to crystallise. r²SCAN relaxed the cells to zero pressure, though a cube keeps a shear stress of about 1 GPa, and aged them: it put a vacancy (neutral, and +2) or a proton at each O, or a hydride beside each metal atom, relaxed, undid that and relaxed again, and kept any form that was over 0.04 eV lower with no O–O or metal–metal bond. A wider search can still find lower ones. A sputtered or ALD film isn't made so, and its structure may differ.", "known_errors": "At 34 sites r²SCAN's search was repeated with twice the effort and another seed. Of their 50 lowest barriers, 37 stayed within 0.05 eV. The rest moved by a median of 24%, and three several-fold, mostly as the defect began in another form. At the full cutoff and with opposite finite differences, 12 hops' r²SCAN prefactors moved by 0.08 of a decade (root mean square; 20%), but the harmonic approximation itself wasn't tested. Converged again in cells eight times as large, in r²SCAN at the lower cutoff, 61 barriers moved by 0.10 eV (root mean square; 12% of their mean), and most where the defect rearranges the film widely. Nine more had saddles whose filled level lay over r²SCAN's conduction edge or within 0.3 eV of it, and at least four of those ionised. Even with their electrons kept at the defect, the nine fell by 25% on average (17% in HSE06 at those structures), and two by over 75%. At the same structures, 31 r²SCAN barriers differed in VASP by 0.05 eV (root mean square; 6%). Against the RPA at the same structures, 36 barriers of defects with H were on average 12% lower in r²SCAN, and 7 to 8% in HSE06 and DD-PBE0, while HISS's scattered by 12%. For 24 of bare vacancies, the root mean square difference was 5% in HSE06 and DD-PBE0, 10% in r²SCAN and 14% in HISS.", "lab_check": "We found no measured barrier or rate that is known to be this defect's, so these values are unchecked. Models of films' anneals and transistors' drift that were built on like calculations have missed their tests against measurements.", "cell": {"atoms": "In18 Zn54 O81", "side_Å": 12.4, "film's_density_g/cm³": 6.03}, "site": "cell 5, site 72 (Zn4), an O that was chosen at random, apart from its cell's others", "charges": [{"charge": "+1", "start": {"vacant_O_site_in_the_perfect_film": {"its_metals_(and_how_many_O_each_has)": "Zn at 1.96 Å (4 O), Zn at 1.96 Å (4 O), Zn at 2.00 Å (4 O), Zn at 2.05 Å (4 O)", "Bader_charge_e": -1.28, "electron's_potential_energy_over_the_mean_at_O_eV": -0.13}, "hydrogen_is": "H on metal", "hydrogen": [{"nearest_O_Å": 2.922, "its_metals": "Zn at 1.88 Å (4 O), Zn at 1.90 Å (3 O), Zn at 1.97 Å (4 O)", "Bader_charge_e": -0.47}]}, "search": "36 relaxations at neighbouring places, 28 NEBs and 32 saddles", "ionising": "It can give electrons to the conduction band, as it becomes a hydroxyl. In r²SCAN the lowest such way found has its top 2.85 eV over the start. That is only an upper bound, and has no rate, since the band lies well over its true edge at this k-point.", "hops": [{"hop": "from H on metal to a hydroxyl", "saddles_on_the_way": 2, "H_moves_Å": [2.25], "film's_change": {"furthest_move": "Zn by 1.02 Å", "move_over_0.5_Å": "4 Zn, 2 O and 2 In", "bonds_broken": "3 Zn–O", "bonds_made": "1 Zn–O"}, "saddle": {"its_unstable_mode_moves_most": "H", "hydrogen": [{"nearest_O_Å": 1.448, "next_O_Å": 2.92, "between_those_O_Å": 3.06, "nearest_O's_metals": "Zn at 1.96 Å (4 O), Zn at 1.99 Å (4 O), Zn at 2.07 Å (4 O)", "its_metals": "Zn at 1.81 Å (3 O), Zn at 2.00 Å (3 O)", "Bader_charge_e": -0.01}], "atoms_within_3.5_Å_of_the_moving_H_xyz": "H 0.00 0.00 0.00; O 0.17 -0.71 -1.25; Zn -0.02 1.81 -0.10; Zn 0.39 0.28 1.95; Zn 0.01 -2.43 -0.27; Zn -1.25 0.18 -2.46; O -1.05 2.05 -1.81; O 1.88 2.14 -0.75; Zn 1.95 -1.07 -1.98; O 2.46 0.22 1.68; O 1.15 -2.85 1.24; Zn -3.04 0.58 1.46", "imaginary_wavenumber_cm⁻¹": 1279}, "end": {"hydrogen_is": "a hydroxyl", "hydrogen": [{"nearest_O_Å": 0.973, "next_O_Å": 2.66, "between_those_O_Å": 3.36, "nearest_O's_metals": "Zn at 2.00 Å (4 O), Zn at 2.05 Å (4 O), Zn at 2.38 Å (4 O)", "Bader_charge_e": 0.54}], "trapped_electrons": {"of_the_highest_filled_level": "Zn with 3 O has 14% (and gains 0.49 e), Zn with 3 O has 12% (and gains 0.45 e), Zn with 3 O has 11% (and gains 0.31 e)", "closest_of_those_metals": "Zn–Zn at 2.58 Å, against 3.08 in the perfect film"}}, "end_over_the_start_eV": {"r²SCAN": 0.31, "HSE06": 0.4, "DD-PBE0": 0.39, "HISS": 0.48, "HSE06, relaxed": 0.37}, "barrier_eV": {"r²SCAN": 1.27, "HSE06": 1.47, "DD-PBE0": 1.47, "HISS": 1.59, "HSE06, relaxed": 1.45}, "barrier's_range_across_methods": {"eV": 0.32, "percent_of_their_mean": 22}, "zero-point_change_eV": -0.01, "rates": {"100 °C": {"prefactor_THz": 39.0, "log10_of_the_rate_per_second": {"r²SCAN": -3.5, "HSE06": -6.3, "DD-PBE0": -6.2, "HISS": -7.9, "HSE06, relaxed": -6.0}, "range_in_decades": 4.4, "H's_rate_over_D's": 3.0}, "250 °C": {"prefactor_THz": 20.0, "log10_of_the_rate_per_second": {"r²SCAN": 1.1, "HSE06": -0.9, "DD-PBE0": -0.8, "HISS": -2.1, "HSE06, relaxed": -0.7}, "range_in_decades": 3.1, "H's_rate_over_D's": 1.8}, "400 °C": {"prefactor_THz": 16.0, "log10_of_the_rate_per_second": {"r²SCAN": 3.7, "HSE06": 2.2, "DD-PBE0": 2.2, "HISS": 1.3, "HSE06, relaxed": 2.3}, "range_in_decades": 2.4, "H's_rate_over_D's": 1.6}}}, {"hop": "from H on metal to a hydroxyl", "saddles_on_the_way": 2, "H_moves_Å": [2.34], "film's_change": {"furthest_move": "Zn by 0.93 Å", "move_over_0.5_Å": "4 Zn, 2 O and 1 In", "bonds_broken": "4 Zn–O", "bonds_made": "1 Zn–O"}, "saddle": {"its_unstable_mode_moves_most": "H", "hydrogen": [{"nearest_O_Å": 1.506, "its_metals": "Zn at 1.74 Å (3 O), Zn at 1.86 Å (3 O)", "Bader_charge_e": -0.06}], "atoms_within_3.5_Å_of_the_moving_H_xyz": "H 0.00 0.00 0.00; O 0.32 1.47 -0.07; Zn 0.20 -0.80 -1.53; Zn 0.47 -1.49 1.01; O 1.08 -0.25 2.45; O 1.96 0.11 -1.90; In 1.12 1.78 1.95; In -1.53 2.49 0.26; Zn 1.84 2.09 -1.17; O 2.49 -1.65 0.58; O -0.95 0.03 -2.98; Zn -2.91 -1.33 0.34; Zn 3.25 -0.15 -0.42; O -0.99 2.17 2.36", "imaginary_wavenumber_cm⁻¹": 1160}, "end": {"hydrogen_is": "a hydroxyl", "hydrogen": [{"nearest_O_Å": 0.975, "next_O_Å": 2.41, "between_those_O_Å": 2.79, "nearest_O's_metals": "Zn at 2.00 Å (4 O), In at 2.21 Å (5 O), In at 2.24 Å (6 O)", "Bader_charge_e": 0.52}], "trapped_electrons": {"of_the_highest_filled_level": "Zn with 3 O has 11% (and gains 0.51 e), Zn with 3 O has 9% (and gains 0.48 e), Zn with 3 O has 7% (and gains 0.25 e)", "closest_of_those_metals": "Zn–Zn at 2.55 Å, against 3.08 in the perfect film"}}, "end_over_the_start_eV": {"r²SCAN": 0.34, "HSE06": 0.4, "DD-PBE0": 0.39, "HISS": 0.46, "HSE06, relaxed": 0.37}, "barrier_eV": {"r²SCAN": 1.36, "HSE06": 1.55, "DD-PBE0": 1.55, "HISS": 1.63, "HSE06, relaxed": 1.52}, "barrier's_range_across_methods": {"eV": 0.27, "percent_of_their_mean": 18}, "zero-point_change_eV": 0.02, "rates": {"100 °C": {"prefactor_THz": 19.0, "log10_of_the_rate_per_second": {"r²SCAN": -5.1, "HSE06": -7.7, "DD-PBE0": -7.6, "HISS": -8.8, "HSE06, relaxed": -7.3}, "range_in_decades": 3.6, "H's_rate_over_D's": 2.2}, "250 °C": {"prefactor_THz": 13.0, "log10_of_the_rate_per_second": {"r²SCAN": 0.0, "HSE06": -1.8, "DD-PBE0": -1.8, "HISS": -2.6, "HSE06, relaxed": -1.5}, "range_in_decades": 2.6, "H's_rate_over_D's": 1.7}, "400 °C": {"prefactor_THz": 12.0, "log10_of_the_rate_per_second": {"r²SCAN": 2.9, "HSE06": 1.5, "DD-PBE0": 1.5, "HISS": 0.9, "HSE06, relaxed": 1.7}, "range_in_decades": 2.0, "H's_rate_over_D's": 1.5}}}, {"hop": "from H on metal to a hydroxyl", "saddles_on_the_way": 3, "H_moves_Å": [2.66], "film's_change": {"furthest_move": "Zn by 1.41 Å", "move_over_0.5_Å": "4 Zn and 1 O", "bonds_broken": "1 In–O and 2 Zn–O", "bonds_made": "1 In–O and 1 Zn–O"}, "saddle": {"its_unstable_mode_moves_most": "H", "hydrogen": [{"nearest_O_Å": 1.488, "its_metals": "Zn at 1.70 Å (3 O), Zn at 2.02 Å (3 O)", "Bader_charge_e": -0.04}], "atoms_within_3.5_Å_of_the_moving_H_xyz": "H 0.00 0.00 0.00; O -0.97 -0.29 1.09; Zn -0.61 1.46 -0.64; Zn 1.28 -0.47 -1.49; Zn 0.33 -0.44 2.56; Zn -1.42 -2.21 0.70; O -1.04 2.73 0.87; O -2.19 -1.82 -1.10; Zn 2.94 0.55 0.59; O 2.19 -0.30 2.18; O 0.47 -2.18 -2.19; O 2.99 -1.00 -0.65; Zn -1.17 -1.27 -2.73; In -2.22 1.36 2.02; O -1.88 1.96 -1.96", "imaginary_wavenumber_cm⁻¹": 1250}, "end": {"hydrogen_is": "a hydroxyl", "hydrogen": [{"nearest_O_Å": 0.976, "next_O_Å": 2.71, "between_those_O_Å": 2.93, "nearest_O's_metals": "Zn at 2.02 Å (4 O), Zn at 2.05 Å (4 O), In at 2.31 Å (5 O)", "Bader_charge_e": 0.52}], "trapped_electrons": {"of_the_highest_filled_level": "Zn with 2 O has 19% (and gains 0.69 e), Zn with 3 O has 12% (and gains 0.38 e)", "closest_of_those_metals": "Zn–Zn at 2.79 Å, against 3.43 in the perfect film"}}, "end_over_the_start_eV": {"r²SCAN": 0.41, "HSE06": 0.37, "DD-PBE0": 0.37, "HISS": 0.47, "HSE06, relaxed": 0.37}, "barrier_eV": {"r²SCAN": 1.44, "HSE06": 1.57, "DD-PBE0": 1.58, "HISS": 1.76, "HSE06, relaxed": 1.57}, "barrier's_range_across_methods": {"eV": 0.32, "percent_of_their_mean": 21}, "zero-point_change_eV": -0.03, "rates": {"100 °C": {"prefactor_THz": 60.0, "log10_of_the_rate_per_second": {"r²SCAN": -5.6, "HSE06": -7.4, "DD-PBE0": -7.5, "HISS": -10.0, "HSE06, relaxed": -7.5}, "range_in_decades": 4.4, "H's_rate_over_D's": 2.6}, "250 °C": {"prefactor_THz": 29.0, "log10_of_the_rate_per_second": {"r²SCAN": -0.4, "HSE06": -1.6, "DD-PBE0": -1.7, "HISS": -3.5, "HSE06, relaxed": -1.7}, "range_in_decades": 3.1, "H's_rate_over_D's": 1.7}, "400 °C": {"prefactor_THz": 23.0, "log10_of_the_rate_per_second": {"r²SCAN": 2.6, "HSE06": 1.6, "DD-PBE0": 1.6, "HISS": 0.2, "HSE06, relaxed": 1.6}, "range_in_decades": 2.4, "H's_rate_over_D's": 1.5}}}]}], "note_on_the_runs": "A run of rough relaxations has up to four, with the time of all and the steps of the longest.", "run_times": ["rough r²SCAN relaxations of a search, in our DFT code, 9 runs (153 atoms): 333 to 494 s each on 8 vCPUs (AMD EPYC).", "rough r²SCAN bands, with their saddles and descents, in our DFT code, 28 runs (153 atoms): 111 to 2,341 s each on 8 vCPUs (AMD EPYC, Intel Xeon).", "r²SCAN saddle search and single point, in our DFT code, 4 runs (153 atoms): 241 to 1,339 s each on 8 vCPUs (AMD EPYC).", "single points in HSE06, DD-PBE0, HISS, with the search for lower states, in our DFT code, 6 runs (153 atoms): 33 to 50 s each on one H200.", "HSE06 saddle search and single point, in our DFT code, 3 runs (153 atoms): 20 to 29 s each on one H200.", "r²SCAN relaxation and single point, in our DFT code, 3 runs (153 atoms): 209 to 225 s each on 8 vCPUs (AMD EPYC, Intel Xeon).", "HSE06 relaxation and single point, in our DFT code, 3 runs (153 atoms): 19 to 20 s each on one H200.", "the whole cell's rough r²SCAN force constants, by finite differences, in our DFT code, 4 runs (153 atoms): 129 to 162 s each on one H200."]}